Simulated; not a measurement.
{"material": "Pmmn Ag₃Sn(100) on R3m InSe(0001)", "family": "metals on semiconductors and insulators", "design": {"substrate": "InSe R3m", "film": "Ag3Sn", "fit": 1}, "method": "One abrupt interface between two stoichiometric slabs in vacuum, at 0 K, with the film strained to the substrate. Indices are on the axes of each space group's standard setting. Each crystal was relaxed beforehand in r²SCAN+rVV10 in VASP. The learned potential PET-MAD ranked its faces and endings, and with D3 chose the arrangement, and but for magnetic metals and some other magnets set the film's thinning and inner displacements and each slab's far face, which DFT holds as they are. r²SCAN+rVV10 in our DFT code (PAW, 480 eV, dipole correction) relaxed up to 6 Å on each side of the interface, and the same atoms of each slab alone, for up to three pairs of endings. The values are those of the pair with the highest work of separation less the cost of its two cuts, which is the potential's less what the bare slabs gain in DFT. Band edges are those of the unstrained bulk crystals in HSE06, plus any spin–orbit shift from r²SCAN in VASP, lined up by the atoms' potentials in each slab's middle, and followed to the interface along any field there.", "check_against_measurements": {"summary": "The barriers were compared with published measurements on 249 pairs, whatever face was measured and with a pair's two barriers related by its measured gap, and were 0.45 eV off for electrons and 0.53 for holes (root mean square), with the largest misses on wide gaps. Their differences between two substrates under one metal beat predicting none, though for electrons only narrowly without the gaps of over 5 eV, but those between two metals on one substrate didn't: they were 0.44 eV off against 0.38, though 70% of those measured at 0.2 eV or more had the right sign. The works were compared with those of 62 pairs, mostly from liquid drops on ceramics or glass and then raised by 28% (the median by which the solid metals' calculated surface energies exceed their liquids' measured surface tensions), and were 0.76 J/m² too high on average, most of all on nitrides, SiC and diamond, and their differences were worse than predicting none (1.04 against 0.54 J/m²). The dipole is unchecked. Where two metals' barriers were calculated to differ by 0.65 eV or more, the measured difference was typically a third of that, so a ranking of metals is the calculation's, and may not hold in real contacts. The 25 electron barriers that were calculated at 0.6 eV or less, with 1.5 eV or more for holes, were 0.5 eV too low on average. About a fifth of the library was added after this comparison: most of its magnets, ordered alloys and semimetals, every crystal of over 24 atoms, and those with Pr, Nd or a noble gas. Eleven electron barriers with those metals, seven of them Cr's, were then 0.77 eV off, or 0.43 without Cr on BN, which was 2.2 eV too low. Three more were stopped unfinished.", "properties": {"electron barrier": {"bar": "missed, with an error in a change of substrate of 0.63 eV, against a bar of 0.40 and 1.31 for predicting no change", "least_change_taken_as_resolved": "0.65 eV"}, "hole barrier": {"bar": "missed, with an error in a change of substrate of 0.80 eV, against a bar of 0.40 and 1.71 for predicting no change", "least_change_taken_as_resolved": "0.8 eV"}}, "failed": {"a barrier's change between two metals on one substrate": "an error of 0.44 eV, against a bar of 0.40 and 0.38 for predicting no change", "work of separation": "an error in a change of 1.04 J/m², against a bar of 0.45 and 0.54 for predicting no change"}}, "warnings": ["Nothing tests how far the two crystals would react in time, or whether this interface could be grown. Other faces, endings or oxygen contents can give very different values."], "caution": "Some of these results are doubtful; see the notes after them.", "substrate": {"formula": "InSe", "space_group": "R3m", "lattice_lengths_A": [4.022, 4.022, 25.297], "face": "(0001)", "cells_in_the_ending": 1, "outer_planes_before_relaxing": "Se, In at 1.3 Å", "on_the_relaxed_bare_face": "each element's outermost atom lies at a depth of 0.0 Å for Se and 1.3 Å for In", "hse06_gap_eV": 1.12, "r2scan_rvv10_gap_without_spin_orbit_coupling_eV": 0.8, "spin_orbit_coupling_included": true, "bare_ionisation_energy_eV": 5.68, "bare_electron_affinity_eV": 4.55}, "film": {"formula": "Ag3Sn", "space_group": "Pmmn", "lattice_lengths_A": [4.764, 6.022, 5.165], "face": "(100)", "cells_in_the_ending": 1, "outer_planes_before_relaxing": "Ag₃Sn, Ag₃Sn at 2.4 Å", "on_the_relaxed_bare_face": "each element's outermost atom lies at a depth of 0.0 Å for Sn and 0.1 Å for Ag", "note": "The lattice lengths are the unstrained crystal's, and the bare levels the strained film's.", "bare_work_function_eV": 4.55}, "fit": "4 cells of Ag₃Sn(100) on 9 of InSe(0001), with [010] along [1-210], in 126.1 Å² and 188 atoms; the film is strained by +1.1% and +0.2% in the plane and −0.5% along its normal", "values": {"electron_barrier_eV": -0.15, "hole_barrier_eV": 1.27, "work_of_separation_J_per_m2": 0.39, "shortest_distance_across_A": 2.98, "interface_dipole_eV": 0.14}, "standard_errors": {"electron_barrier_eV": 0.2, "hole_barrier_eV": 0.2, "interface_dipole_eV": 0.2}, "definitions": {"electron_barrier_eV": "The substrate's conduction edge less the Fermi level.", "hole_barrier_eV": "The Fermi level less the substrate's valence edge.", "work_of_separation_J_per_m2": "The energy to part the interface into two relaxed slabs, with the film still strained.", "shortest_distance_across_A": "The shortest distance between an atom of the substrate and one of the film.", "interface_dipole_eV": "How far joining raises the film's levels against the substrate's, from where a common vacuum level puts them.", "standard_errors": "Rough allowances for tied endings, a field in a slab, charge in r²SCAN's bands or a semimetal's gap on the k-mesh. They aren't statistical, and leave out the method's own error."}, "search": ["the learned potential PET-MAD, with D3's dispersion, relaxed 32 placings, and has a work of separation of 0.49 J/m² for this one", "InSe ends, before relaxing and in one cell of its face, in Se, In at 1.3 Å", "Ag₃Sn ends, before relaxing and in one cell of its face, in Ag₃Sn, Ag₃Sn at 2.4 Å"], "other_endings": [], "bonding": "shortest distance across 2.98 Å (Ag–Se, the film's atom first); contacts within 1.17 times their covalent radii and 0.7 Å of both atoms' shortest: Ag–Se 4.8 per nm² at 2.98–3.06 Å, Sn–Se 0.8 per nm² at 3.02 Å", "structure": {"cell_A": [[12.066, 0.0, 0.0], [-6.033, 10.449, 0.0], [0.0, 0.0, 48.0]], "symbols": "Se In In Se Se In In Se Se In In Se Se In In Se Se In In Se Se In In Se Se In In Se Se In In Se Se In In Se Se In In Se Se In In Se Se In In Se Se In In Se Se In In Se Se In In Se Se In In Se Se In In Se Se In In Se Se In In Se Se In In Se Se In In Se Se In In Se Se In In Se Se In In Se Se In In Se Se In In Se Se In In Se Ag Ag Ag Sn Ag Ag Ag Sn Ag Ag Ag Sn Ag Ag Ag Sn Ag Ag Ag Sn Ag Ag Ag Sn Ag Ag Ag Sn Ag Ag Ag Sn Ag Ag Ag Sn Ag Ag Ag Sn Ag Ag Ag Sn Ag Ag Ag Sn Ag Ag Ag Sn Ag Ag Ag Sn Ag Ag Ag Sn Ag Ag Ag Sn Ag Ag Ag Sn Ag Ag Ag Sn Ag Ag Ag Sn Ag Ag Ag Sn", "substrate_atoms": 108, "positions_from_the_learned_potential_A": [[2.02, 3.49, 6.57], [0.0, 2.33, 7.84], [-0.0, 2.32, 10.63], [4.02, 0.0, 11.9], [-0.0, 2.32, 15.01], [2.01, 1.16, 16.28], [2.01, 1.16, 19.07], [0.0, 2.32, 20.34], [2.01, 1.16, 23.44], [6.03, 10.45, 24.71], [-1.95, 3.42, 27.44], [2.02, 1.2, 28.83], [0.0, 6.97, 6.57], [-2.01, 5.81, 7.84], [-2.01, 5.81, 10.63], [2.01, 3.48, 11.9], [-2.01, 5.81, 15.01], [0.0, 4.64, 16.28], [0.0, 4.64, 19.07], [-2.01, 5.81, 20.34], [-0.0, 4.64, 23.44], [-2.01, 3.48, 24.67], [-4.01, 7.04, 27.48], [-0.03, 4.63, 28.82], [4.03, 0.01, 6.57], [-4.02, 9.29, 7.84], [-4.02, 9.29, 10.63], [0.0, 6.97, 11.9], [-4.02, 9.29, 15.01], [-2.01, 8.13, 16.28], [-2.01, 8.13, 19.07], [-4.02, 9.29, 20.34], [-2.01, 8.13, 23.44], [-4.02, 6.97, 24.69], [-6.02, 10.44, 27.55], [-1.98, 8.1, 28.87], [6.04, 3.49, 6.57], [4.03, 2.33, 7.84], [4.02, 2.32, 10.63], [8.04, 0.0, 11.9], [4.02, 2.32, 15.01], [6.03, 1.16, 16.28], [6.03, 1.16, 19.07], [4.02, 2.32, 20.34], [6.03, 1.16, 23.44], [-2.01, 10.45, 24.71], [2.03, 3.51, 27.51], [6.05, 1.17, 28.88], [4.03, 6.97, 6.57], [2.02, 5.81, 7.84], [2.01, 5.81, 10.63], [6.03, 3.48, 11.9], [2.01, 5.81, 15.01], [4.02, 4.64, 16.28], [4.02, 4.64, 19.07], [2.01, 5.81, 20.34], [4.02, 4.64, 23.44], [2.01, 3.49, 24.7], [-0.01, 6.94, 27.49], [4.09, 4.63, 28.82], [8.05, 0.01, 6.57], [0.0, 9.29, 7.84], [0.0, 9.29, 10.63], [4.02, 6.97, 11.9], [-0.0, 9.29, 15.01], [2.01, 8.13, 16.28], [2.01, 8.13, 19.07], [0.0, 9.29, 20.34], [2.01, 8.13, 23.44], [-0.0, 6.97, 24.69], [-2.0, 10.45, 27.55], [2.02, 8.06, 28.79], [-2.01, 3.49, 6.57], [8.05, 2.33, 7.84], [8.04, 2.32, 10.63], [12.07, 0.0, 11.9], [8.04, 2.32, 15.01], [10.06, 1.16, 16.28], [10.06, 1.16, 19.07], [8.04, 2.32, 20.34], [10.06, 1.16, 23.44], [8.04, 0.0, 24.71], [6.0, 3.42, 27.44], [10.06, 1.17, 28.87], [-4.02, 6.97, 6.57], [6.04, 5.81, 7.84], [6.03, 5.81, 10.63], [10.06, 3.48, 11.9], [6.03, 5.81, 15.01], [8.04, 4.64, 16.28], [8.04, 4.64, 19.07], [6.03, 5.81, 20.34], [8.04, 4.64, 23.44], [6.03, 3.48, 24.67], [4.06, 6.94, 27.49], [8.06, 4.63, 28.6], [0.0, 0.01, 6.57], [4.03, 9.29, 7.84], [4.02, 9.29, 10.63], [8.04, 6.97, 11.9], [4.02, 9.29, 15.01], [6.03, 8.13, 16.28], [6.03, 8.13, 19.07], [4.02, 9.29, 20.34], [6.03, 8.13, 23.44], [4.02, 6.97, 24.69], [2.02, 10.43, 27.54], [6.04, 8.1, 28.88], [-0.92, 4.52, 41.18], [0.61, 1.95, 41.17], [9.6, 1.96, 41.17], [8.12, 4.54, 41.43], [8.12, 1.06, 38.84], [0.63, 3.7, 38.85], [9.59, 3.71, 38.85], [11.14, 1.12, 38.84], [-0.92, 4.54, 36.46], [0.58, 1.97, 36.46], [9.64, 1.97, 36.46], [8.12, 4.55, 36.46], [8.12, 1.14, 34.1], [0.59, 3.71, 34.1], [9.62, 3.7, 34.08], [11.12, 1.1, 34.06], [-0.94, 4.54, 31.65], [0.6, 1.97, 31.76], [9.62, 2.01, 31.66], [8.12, 4.58, 31.53], [5.11, 4.52, 41.18], [6.64, 1.95, 41.17], [3.57, 1.96, 41.17], [2.09, 4.54, 41.43], [2.09, 1.06, 38.84], [6.66, 3.7, 38.85], [3.56, 3.71, 38.85], [5.1, 1.12, 38.84], [5.11, 4.54, 36.46], [6.61, 1.97, 36.46], [3.6, 1.97, 36.46], [2.09, 4.55, 36.46], [2.09, 1.1, 34.13], [6.64, 3.71, 34.08], [3.6, 3.72, 34.11], [5.13, 1.1, 34.07], [5.13, 4.55, 31.67], [6.62, 2.0, 31.67], [3.59, 1.98, 31.78], [2.09, 4.57, 31.72], [5.11, 9.74, 41.18], [6.64, 7.18, 41.17], [3.57, 7.18, 41.17], [2.09, 9.76, 41.43], [2.09, 6.29, 38.84], [6.66, 8.93, 38.85], [3.56, 8.93, 38.85], [5.1, 6.34, 38.84], [5.11, 9.77, 36.46], [6.61, 7.2, 36.46], [3.6, 7.2, 36.46], [2.09, 9.78, 36.46], [2.09, 6.32, 34.14], [6.63, 8.9, 34.11], [3.58, 8.92, 34.12], [5.12, 6.32, 34.06], [5.11, 9.73, 31.75], [6.62, 7.17, 31.67], [3.57, 7.2, 31.76], [2.09, 9.81, 31.73], [-0.92, 9.74, 41.18], [0.61, 7.18, 41.17], [-2.46, 7.18, 41.17], [-3.94, 9.76, 41.43], [8.12, 6.29, 38.84], [0.63, 8.93, 38.85], [-2.48, 8.93, 38.85], [-0.93, 6.34, 38.84], [-0.92, 9.77, 36.46], [0.58, 7.2, 36.46], [-2.43, 7.2, 36.46], [-3.94, 9.78, 36.46], [8.12, 6.33, 34.09], [0.61, 8.92, 34.12], [-2.44, 8.9, 34.11], [-0.93, 6.32, 34.05], [-0.92, 9.74, 31.75], [0.61, 7.2, 31.75], [-2.44, 7.17, 31.66], [-3.94, 9.77, 31.73]], "relaxed_positions_A": [[2.02, 3.49, 6.57], [0.0, 2.33, 7.84], [0.0, 2.32, 10.63], [4.02, 0.0, 11.9], [0.0, 2.32, 15.01], [2.01, 1.16, 16.28], [2.01, 1.16, 19.07], [0.0, 2.32, 20.34], [2.01, 1.16, 23.44], [6.03, 10.45, 24.72], [-1.96, 3.42, 27.44], [2.02, 1.2, 28.81], [0.0, 6.97, 6.57], [-2.01, 5.81, 7.84], [-2.01, 5.81, 10.63], [2.01, 3.48, 11.9], [-2.01, 5.81, 15.01], [0.0, 4.64, 16.28], [0.0, 4.64, 19.07], [-2.01, 5.81, 20.34], [0.0, 4.64, 23.44], [-2.01, 3.48, 24.68], [-4.01, 7.02, 27.47], [-0.04, 4.63, 28.8], [4.03, 0.01, 6.57], [-4.02, 9.29, 7.84], [-4.02, 9.29, 10.63], [0.0, 6.97, 11.9], [-4.02, 9.29, 15.01], [-2.01, 8.13, 16.28], [-2.01, 8.13, 19.07], [-4.02, 9.29, 20.34], [-2.01, 8.13, 23.44], [-4.02, 6.98, 24.69], [-6.02, 10.44, 27.54], [-1.99, 8.09, 28.85], [6.04, 3.49, 6.57], [4.03, 2.33, 7.84], [4.02, 2.32, 10.63], [8.04, 0.0, 11.9], [4.02, 2.32, 15.01], [6.03, 1.16, 16.28], [6.03, 1.16, 19.07], [4.02, 2.32, 20.34], [6.03, 1.16, 23.44], [-2.01, 10.45, 24.72], [2.03, 3.51, 27.51], [6.05, 1.17, 28.87], [4.03, 6.97, 6.57], [2.02, 5.81, 7.84], [2.01, 5.81, 10.63], [6.03, 3.48, 11.9], [2.01, 5.81, 15.01], [4.02, 4.64, 16.28], [4.02, 4.64, 19.07], [2.01, 5.81, 20.34], [4.02, 4.64, 23.44], [2.01, 3.49, 24.71], [-0.02, 6.94, 27.48], [4.09, 4.64, 28.8], [8.05, 0.01, 6.57], [0.0, 9.29, 7.84], [0.0, 9.29, 10.63], [4.02, 6.97, 11.9], [0.0, 9.29, 15.01], [2.01, 8.13, 16.28], [2.01, 8.13, 19.07], [0.0, 9.29, 20.34], [2.01, 8.13, 23.44], [-0.0, 6.96, 24.7], [-2.0, 10.44, 27.55], [2.02, 8.06, 28.76], [-2.01, 3.49, 6.57], [8.05, 2.33, 7.84], [8.04, 2.32, 10.63], [12.07, 0.0, 11.9], [8.04, 2.32, 15.01], [10.06, 1.16, 16.28], [10.06, 1.16, 19.07], [8.04, 2.32, 20.34], [10.06, 1.16, 23.44], [8.04, 0.0, 24.72], [6.01, 3.42, 27.44], [10.06, 1.17, 28.86], [-4.02, 6.97, 6.57], [6.04, 5.81, 7.84], [6.03, 5.81, 10.63], [10.06, 3.48, 11.9], [6.03, 5.81, 15.01], [8.04, 4.64, 16.28], [8.04, 4.64, 19.07], [6.03, 5.81, 20.34], [8.04, 4.64, 23.44], [6.03, 3.48, 24.68], [4.07, 6.95, 27.48], [8.06, 4.63, 28.6], [0.0, 0.01, 6.57], [4.03, 9.29, 7.84], [4.02, 9.29, 10.63], [8.04, 6.97, 11.9], [4.02, 9.29, 15.01], [6.03, 8.13, 16.28], [6.03, 8.13, 19.07], [4.02, 9.29, 20.34], [6.03, 8.13, 23.44], [4.03, 6.97, 24.7], [2.02, 10.43, 27.54], [6.04, 8.1, 28.85], [-0.92, 4.53, 41.19], [0.62, 1.97, 41.18], [9.61, 1.97, 41.18], [8.13, 4.55, 41.44], [8.12, 1.08, 38.85], [0.63, 3.72, 38.86], [9.59, 3.72, 38.86], [11.14, 1.13, 38.85], [-0.92, 4.56, 36.47], [0.58, 1.99, 36.47], [9.64, 1.99, 36.47], [8.13, 4.57, 36.47], [8.13, 1.14, 34.1], [0.58, 3.69, 34.11], [9.61, 3.7, 34.09], [11.14, 1.1, 34.08], [-0.94, 4.53, 31.67], [0.6, 1.99, 31.76], [9.63, 2.01, 31.69], [8.11, 4.6, 31.62], [5.11, 4.53, 41.19], [6.65, 1.97, 41.18], [3.57, 1.97, 41.18], [2.09, 4.55, 41.44], [2.09, 1.08, 38.85], [6.66, 3.72, 38.86], [3.56, 3.72, 38.86], [5.11, 1.13, 38.85], [5.11, 4.56, 36.47], [6.61, 1.99, 36.47], [3.61, 1.99, 36.47], [2.1, 4.57, 36.47], [2.09, 1.11, 34.14], [6.63, 3.68, 34.09], [3.59, 3.71, 34.11], [5.13, 1.09, 34.08], [5.11, 4.53, 31.68], [6.62, 2.01, 31.68], [3.59, 1.99, 31.78], [2.08, 4.59, 31.75], [5.11, 9.76, 41.19], [6.65, 7.2, 41.18], [3.57, 7.2, 41.18], [2.09, 9.78, 41.44], [2.09, 6.31, 38.85], [6.66, 8.94, 38.86], [3.56, 8.95, 38.86], [5.11, 6.36, 38.85], [5.11, 9.78, 36.47], [6.61, 7.22, 36.47], [3.61, 7.21, 36.47], [2.1, 9.79, 36.47], [2.09, 6.34, 34.14], [6.63, 8.88, 34.11], [3.58, 8.92, 34.13], [5.12, 6.3, 34.07], [5.1, 9.73, 31.75], [6.62, 7.19, 31.68], [3.58, 7.21, 31.78], [2.08, 9.82, 31.76], [-0.92, 9.76, 41.19], [0.62, 7.2, 41.18], [-2.46, 7.2, 41.18], [-3.94, 9.78, 41.44], [8.12, 6.31, 38.85], [0.63, 8.94, 38.86], [-2.47, 8.95, 38.86], [-0.93, 6.36, 38.85], [-0.92, 9.78, 36.47], [0.58, 7.22, 36.47], [-2.43, 7.21, 36.47], [-3.94, 9.79, 36.47], [8.13, 6.33, 34.1], [0.61, 8.9, 34.12], [-2.45, 8.89, 34.11], [-0.93, 6.3, 34.06], [-0.93, 9.73, 31.76], [0.6, 7.21, 31.75], [-2.44, 7.19, 31.69], [-3.96, 9.82, 31.76]], "largest_force_eV_per_A": 0.036}, "notes_on_the_results": {"known_limit": "Against measurements of liquid metals on crystals with a gap, this method's works of separation did worse than predicting no change. They are those of ideal, clean faces, and can be many times the measured ones, above all on diamond, SiC and nitrides. Our DFT code often warns that a k-mesh, which is shifted off Γ, lacks the crystal's symmetry. For 107 bulk crystals with that warning, the HSE06 gaps were within 0.1 eV of VASP's. Its effect on the slabs is untested. ", "warnings": ["The Fermi level has reached r²SCAN's own conduction band, whose carriers hold it back, so the barriers are less sure. The edges are read just behind the relaxed atoms.", "A negative barrier's size isn't reliable, since the edges were corrected after the charge had settled, and the k-mesh misses the band's extremum. It means that there is little or no barrier, and that the other is about the gap."]}, "run_times": ["structure search with the learned potential PET-MAD and D3 (188 atoms): 182 s on 16 vCPUs (AMD EPYC).", "r²SCAN+rVV10 potentials and edges of a bulk crystal in our DFT code (4 atoms): 8 s on 16 vCPUs (Intel Xeon).", "HSE06 band edges of a bulk crystal in our DFT code (4 atoms): 13 s on 16 vCPUs (AMD EPYC).", "r²SCAN+rVV10 relaxation of a slab in our DFT code, 3 runs (80 to 188 atoms): 75 to 935 s each on 16 vCPUs (AMD EPYC, Intel Xeon).", "r²SCAN+rVV10 single point of a slab in our DFT code (188 atoms): 473 s on 60 vCPUs (Intel Xeon).", "r²SCAN+rVV10 single point of a slab in our DFT code, 2 runs (80 to 108 atoms): 246 to 268 s each on 16 vCPUs (AMD EPYC, Intel Xeon)."]}